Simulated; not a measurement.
{"formula": "KAuP2", "space_group": "C2/c", "property": "Bader charges", "method": {"name": "r²SCAN, with Bader's analysis of the density", "program": "our DFT code", "known_error": "In our tests on over 100 crystals, our DFT code's and VASP's mean charges of an element differed by 0.01 e in the median, and by about 0.3 e at most, in perchlorates, where our DFT code's match a calculation with all the electrons."}, "notes": ["A Bader charge is not an oxidation state: in a salt it's usually smaller, and in an alloy it also counts how the atoms share the space.", "Our own script averages the atoms' charges, and gives any maximum of the density on a bond between two like atoms of a non-metal or metalloid to those atoms.", "The values leave out spin–orbit coupling."], "caution": "The crystal's structure or ground state is in some doubt; see the notes after the results.", "values": {"mean_charges_e": {"K": 0.79, "Au": -0.3, "P": -0.25}, "mean_basin_volumes_Å3": {"K": 20.1, "Au": 28.9, "P": 23.9}}, "structure": {"cell": {"a": 6.522, "b": 12.421, "c": 5.799, "beta": 124.48}, "sites": [["K", "4e", 0, 0.185, 0.25], ["Au", "4e", 0, 0.9277, 0.25], ["P", "8f", 0.0592, 0.4195, 0.9694]], "relaxed_in": "r²SCAN", "starting_structure": "a guess, made by putting other elements into another crystal's structure, and relaxing or resizing it with learned potentials"}, "ground_state": {"method": "r²SCAN", "program": "our DFT code", "energy_above_hull_meV_per_atom": 12, "magnetic_order": "none"}, "notes_on_the_results": {"notes": ["The remaining notes are on the crystal's structure and ground state.", "In r²SCAN, a gap as narrow as this crystal's is often half the real one, or less."]}, "run_times": {"this_property": ["Our DFT code, r²SCAN single point with Bader charges (8 atoms, 180 k-points): 22 s on 4 vCPUs (Intel Xeon)."]}}